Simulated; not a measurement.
{"material": "I4₁md NbAs(001) on F-43m GaN(110)", "family": "metals on semiconductors and insulators", "design": {"substrate": "GaN F-43m", "film": "NbAs", "fit": 1}, "method": "One abrupt interface between two stoichiometric slabs in vacuum, at 0 K, with the film strained to the substrate. The bulk runs that line the slabs up are on that build too, but HSE06's edges are from an earlier one, and keep the places that they have there against the middle of r²SCAN+rVV10's gap. Indices are on the axes of each space group's standard setting. Each crystal was relaxed beforehand in r²SCAN+rVV10 in VASP. The learned potential PET-MAD ranked its faces and endings, and with D3 chose the arrangement, and but for magnetic metals and some other magnets set the film's thinning and inner displacements and each slab's far face, which DFT holds as they are. On earlier builds of our DFT code (PAW, 480 eV, dipole correction), r²SCAN+rVV10 first relaxed up to 6 Å on each side of the interface, and the same atoms of each slab alone, for up to three pairs of endings. The reported pair is the one that then had the highest work of separation less the cost of its two cuts, which is the potential's less what the bare slabs gain in DFT. The (001) of NbAs is cut with its metal outermost. Wherever its bare slab's outer plane isn't yet wholly of As, the method starts that slab again with its outer bilayer slid and turned over, so that each Nb lies over an atom of As in the next bilayer, and each As over one of Nb. The film is then joined to the substrate again. PET-MAD, with D3, tries 48 placings of the two relaxed slabs as rigid bodies, and r²SCAN+rVV10 relaxes the best. That cell ends 0.66 J/m² above the first, so the first is reported. In the reported joined cell, NbAs's outer plane is still wholly of Nb. The other bare slab is the search's own, and may not be its lowest. Band edges are those of the unstrained bulk crystals in HSE06, plus any spin–orbit shift, lined up by the atoms' potentials in each slab's middle, and followed to the interface along any field there. The spin–orbit shifts of GaN are from r²SCAN in VASP.", "check_against_measurements": {"summary": "The barriers were compared with published measurements on 249 pairs, whatever face was measured and with a pair's two barriers related by its measured gap, and were 0.45 eV off for electrons and 0.53 for holes (root mean square), with the largest misses on wide gaps. Their differences between two substrates under one metal beat predicting none, though for electrons only narrowly without the gaps of over 5 eV, but those between two metals on one substrate didn't: they were 0.44 eV off against 0.38, though 70% of those measured at 0.2 eV or more had the right sign. The works were compared with those of 62 pairs, mostly from liquid drops on ceramics or glass and then raised by 28% (the median by which the solid metals' calculated surface energies exceed their liquids' measured surface tensions), and were 0.76 J/m² too high on average, most of all on nitrides, SiC and diamond, and their differences were worse than predicting none (1.04 against 0.54 J/m²). The dipole is unchecked. Where two metals' barriers were calculated to differ by 0.65 eV or more, the measured difference was typically a third of that, so a ranking of metals is the calculation's, and may not hold in real contacts. The 25 electron barriers that were calculated at 0.6 eV or less, with 1.5 eV or more for holes, were 0.5 eV too low on average. About a fifth of the library was added after this comparison: most of its magnets, ordered alloys and semimetals, every crystal of over 24 atoms, and those with Pr, Nd or a noble gas. Eleven electron barriers with those metals, seven of them Cr's, were then 0.77 eV off, or 0.43 without Cr on BN, which was 2.2 eV too low. Three more were stopped unfinished.", "properties": {"electron barrier": {"bar": "missed, with an error in a change of substrate of 0.63 eV, against a bar of 0.40 and 1.31 for predicting no change", "least_change_taken_as_resolved": "0.65 eV"}, "hole barrier": {"bar": "missed, with an error in a change of substrate of 0.80 eV, against a bar of 0.40 and 1.71 for predicting no change", "least_change_taken_as_resolved": "0.8 eV"}}, "failed": {"a barrier's change between two metals on one substrate": "an error of 0.44 eV, against a bar of 0.40 and 0.38 for predicting no change", "work of separation": "an error in a change of 1.04 J/m², against a bar of 0.45 and 0.54 for predicting no change"}}, "known_limit": "Against measurements of liquid metals on crystals with a gap, this method's works of separation did worse than predicting no change. They are those of ideal, clean faces, and can be many times the measured ones, above all on diamond, SiC and nitrides. Our DFT code often warns that a k-mesh, which is shifted off Γ, lacks the crystal's symmetry. For 107 bulk crystals with that warning, the HSE06 gaps were within 0.1 eV of VASP's. Its effect on the slabs is untested.", "warnings": ["Nothing tests how far the two crystals would react in time, or whether this interface could be grown. Other faces, endings or oxygen contents can give very different values."], "caution": "Some of these results are doubtful; see the notes after them.", "substrate": {"formula": "GaN", "space_group": "F-43m", "lattice_lengths_A": [4.497, 4.497, 4.497], "face": "(110)", "cells_in_the_ending": 1, "outer_planes_before_relaxing": "GaN, GaN at 1.6 Å", "on_the_relaxed_bare_face": "each element's outermost atom lies at a depth of 0.0 Å for N and 0.2 Å for Ga", "hse06_gap_eV": 3.0, "r2scan_rvv10_gap_without_spin_orbit_coupling_eV": 2.16, "spin_orbit_coupling_included": true, "bare_ionisation_energy_eV": 6.65, "bare_electron_affinity_eV": 3.64}, "film": {"formula": "NbAs", "space_group": "I4_1md", "lattice_lengths_A": [3.454, 3.454, 11.718], "face": "(001)", "cells_in_the_ending": 1, "outer_planes_before_relaxing": "Nb, As at 1.0 Å, Nb at 2.9 Å", "on_the_relaxed_bare_face": "each element's outermost atom lies at a depth of 0.0 Å for As and 1.0 Å for Nb", "note": "The lattice lengths are the unstrained crystal's, and the bare levels the strained film's.", "bare_work_function_eV": 4.46}, "fit": "6 cells of NbAs(001) on 5 of GaN(110), with [2-10] along [1-11], in 71.5 Å² and 168 atoms; the film is strained by +2.9% and −2.9% in the plane and +0.3% along its normal", "values": {"electron_barrier_eV": 0.94, "hole_barrier_eV": 2.06, "work_of_separation_J_per_m2": 1.18, "shortest_distance_across_A": 1.96, "interface_dipole_eV": -0.12}, "standard_errors": {}, "definitions": {"electron_barrier_eV": "The substrate's conduction edge less the Fermi level.", "hole_barrier_eV": "The Fermi level less the substrate's valence edge.", "work_of_separation_J_per_m2": "The energy to part the interface into two relaxed slabs, with the film still strained.", "shortest_distance_across_A": "The shortest distance between an atom of the substrate and one of the film.", "interface_dipole_eV": "How far joining raises the film's levels against the substrate's, from where a common vacuum level puts them."}, "search": ["the learned potential PET-MAD, with D3's dispersion, relaxed 32 placings, and has a work of separation of 3.19 J/m² for this one, against its own bare slabs", "GaN ends, before relaxing and in one cell of its face, in GaN, GaN at 1.6 Å", "NbAs ends, before relaxing and in one cell of its face, in Nb, As at 1.0 Å, Nb at 2.9 Å"], "other_endings": [], "bonding": "shortest distance across 1.96 Å (Nb–N, the film's atom first); contacts within 1.17 times their covalent radii and 0.7 Å of both atoms' shortest: Nb–N 9.8 per nm² at 1.96–2.56 Å, Nb–Ga 9.8 per nm² at 2.49–2.93 Å", "structure": {"cell_A": [[-6.359, 4.497, 0.0], [-3.18, -8.993, 0.0], [0.0, 0.0, 43.2]], "symbols": "Ga N Ga N Ga N Ga N Ga N Ga N Ga N Ga N Ga N Ga N Ga N Ga N Ga N Ga N Ga N Ga N Ga N Ga N Ga N Ga N Ga N Ga N Ga N Ga N Ga N Ga N Ga N Ga N Ga N Ga N Ga N Ga N Ga N Ga N Ga N Ga N Ga N Ga N Ga N Ga N Ga N Ga N Ga N Ga N Ga N Ga N Ga N Ga N Ga N Ga N Ga N Ga N Ga N Ga N Ga N Ga N Ga N Ga N Ga N Ga N As Nb As Nb As Nb As Nb As Nb As Nb As Nb As Nb As Nb As Nb As Nb As Nb As Nb As Nb As Nb As Nb As Nb As Nb As Nb As Nb As Nb As Nb As Nb As Nb", "substrate_atoms": 120, "positions_from_the_learned_potential_A": [[-4.77, -2.03, 7.22], [-3.18, -1.13, 7.0], [-6.36, -4.48, 8.55], [-4.77, -3.38, 8.59], [-4.77, -2.24, 10.21], [-6.36, -1.11, 10.18], [-6.36, -4.5, 11.77], [-4.77, -3.37, 11.77], [-4.77, -2.25, 13.36], [-6.36, -1.12, 13.36], [-3.18, -4.5, 14.95], [-4.77, -3.37, 14.95], [-4.77, -2.25, 16.54], [-3.18, -1.12, 16.54], [-6.36, -4.5, 18.13], [-4.77, -3.37, 18.13], [-4.76, -2.24, 19.68], [-6.36, -1.15, 19.69], [-6.4, -4.48, 21.25], [-4.78, -3.41, 21.23], [-4.79, -2.33, 22.79], [-6.36, -1.19, 22.81], [-6.56, -4.52, 24.46], [-4.85, -3.37, 24.42], [-4.77, 2.47, 7.22], [-6.36, -5.63, 7.0], [-6.36, 0.02, 8.55], [-4.77, 1.12, 8.59], [-4.77, 2.26, 10.21], [-6.36, 3.38, 10.18], [-6.36, 0.0, 11.77], [-4.77, 1.12, 11.77], [-4.77, 2.25, 13.36], [-6.36, 3.37, 13.36], [-3.18, 0.0, 14.95], [-4.77, 1.12, 14.95], [-4.77, 2.25, 16.54], [-6.36, -5.62, 16.54], [-6.36, 0.0, 18.13], [-4.77, 1.12, 18.13], [-4.78, 2.25, 19.72], [-6.36, 3.39, 19.74], [-6.35, -0.02, 21.25], [-4.77, 1.11, 21.32], [-4.73, 2.23, 22.93], [-6.36, 3.35, 22.89], [-6.12, -0.11, 24.34], [-4.47, 0.98, 24.41], [-1.59, -2.03, 7.22], [-6.36, 3.36, 7.0], [-3.18, -4.48, 8.55], [-1.59, -3.38, 8.59], [-1.59, -2.24, 10.21], [-3.18, -1.11, 10.18], [-3.18, -4.5, 11.77], [-1.59, -3.37, 11.77], [-1.59, -2.25, 13.36], [-3.18, -1.12, 13.36], [-6.36, 0.0, 14.95], [-1.59, -3.37, 14.95], [-1.59, -2.25, 16.54], [-6.36, 3.37, 16.54], [-3.18, -4.5, 18.13], [-1.59, -3.37, 18.13], [-1.58, -2.24, 19.71], [-3.17, -1.12, 19.72], [-3.16, -4.49, 21.25], [-1.56, -3.41, 21.29], [-1.5, -2.34, 22.9], [-3.15, -1.29, 22.76], [-3.04, -4.45, 24.51], [-1.44, -3.28, 24.66], [-4.77, -6.53, 7.22], [-3.18, -5.63, 7.0], [-3.18, 0.02, 8.55], [-1.59, 1.12, 8.59], [-4.77, -6.74, 10.21], [-6.36, -5.61, 10.18], [-3.18, 0.0, 11.77], [-4.77, -7.87, 11.77], [-4.77, -6.74, 13.36], [-6.36, -5.62, 13.36], [-0.0, -0.0, 14.95], [-1.59, 1.12, 14.95], [-4.77, -6.74, 16.54], [-3.18, -5.62, 16.54], [-3.18, 0.0, 18.13], [-4.77, -7.87, 18.13], [-4.78, -6.75, 19.74], [-6.37, -5.63, 19.71], [-3.17, 0.01, 21.3], [-4.78, -7.83, 21.41], [-4.78, -6.59, 22.97], [-6.41, -5.54, 22.86], [-3.12, -0.44, 24.42], [-4.78, -7.23, 24.8], [-7.95, -2.03, 7.22], [-6.36, -1.13, 7.0], [-3.18, -8.98, 8.55], [-7.95, -3.38, 8.59], [-7.95, -2.24, 10.21], [-3.18, -5.61, 10.18], [0.0, 0.0, 11.77], [-7.95, -3.37, 11.77], [-7.95, -2.25, 13.36], [-3.18, -5.62, 13.36], [-6.36, -4.5, 14.95], [-7.95, -3.37, 14.95], [-7.95, -2.25, 16.54], [-6.36, -1.12, 16.54], [0.0, 0.0, 18.13], [-7.95, -3.37, 18.13], [-7.96, -2.25, 19.72], [-3.18, -5.64, 19.7], [-3.19, -8.98, 21.33], [-7.97, -3.35, 21.34], [-8.02, -2.25, 22.96], [-3.15, -5.52, 22.87], [-0.33, -0.05, 24.5], [-8.31, -3.33, 24.6], [-5.02, 0.7, 36.2], [-2.64, -0.05, 35.27], [-3.43, 1.45, 33.27], [-4.23, -0.8, 32.28], [-2.64, -0.04, 30.34], [-5.03, 0.7, 29.37], [-5.73, 2.26, 27.38], [-6.83, 0.08, 26.7], [-6.61, -3.8, 36.2], [-4.23, -4.55, 35.27], [-5.02, -3.05, 33.27], [-5.82, -5.3, 32.28], [-4.24, -4.53, 30.36], [-6.61, -3.81, 29.39], [-7.36, -2.26, 27.46], [-8.1, -4.48, 26.55], [-8.2, -0.8, 36.2], [-5.82, -1.55, 35.27], [-6.61, -0.05, 33.27], [-7.41, -2.3, 32.28], [-5.83, -1.54, 30.34], [-1.87, -5.29, 29.4], [-2.86, -3.88, 27.43], [-3.4, -6.34, 26.33], [-3.43, -2.3, 36.2], [-7.41, 1.45, 35.27], [-1.84, -1.55, 33.27], [-2.64, -3.8, 32.28], [-7.42, 1.45, 30.33], [-3.45, -2.27, 29.36], [-4.21, -0.71, 27.33], [-5.05, -2.97, 26.36], [-6.61, 3.69, 36.2], [-4.23, 2.95, 35.27], [-8.2, -4.55, 33.27], [-5.82, 2.2, 32.28], [-4.2, 2.93, 30.34], [-6.59, 3.68, 29.4], [-1.1, 0.56, 27.46], [-1.82, -1.69, 26.39], [-5.02, -6.8, 36.2], [-9.0, -3.05, 35.27], [-3.43, -6.05, 33.27], [-1.05, 0.7, 32.28], [-8.99, -3.06, 30.35], [-4.99, -6.8, 29.38], [-5.7, -5.26, 27.41], [-3.23, 1.58, 26.17]], "relaxed_positions_A": [[-4.77, -2.03, 7.22], [-3.18, -1.13, 7.0], [-6.36, -4.48, 8.55], [-4.77, -3.38, 8.59], [-4.77, -2.24, 10.21], [-6.36, -1.11, 10.18], [-6.36, -4.5, 11.77], [-4.77, -3.37, 11.77], [-4.77, -2.25, 13.36], [-6.36, -1.12, 13.36], [-3.18, -4.5, 14.95], [-4.77, -3.37, 14.95], [-4.77, -2.25, 16.54], [-3.18, -1.12, 16.54], [-6.36, -4.5, 18.13], [-4.77, -3.37, 18.13], [-4.76, -2.24, 19.69], [-6.35, -1.14, 19.69], [-6.39, -4.47, 21.26], [-4.77, -3.41, 21.24], [-4.77, -2.32, 22.8], [-6.35, -1.19, 22.83], [-6.55, -4.57, 24.47], [-4.8, -3.35, 24.44], [-4.77, 2.47, 7.22], [-6.36, -5.63, 7.0], [-6.36, 0.02, 8.55], [-4.77, 1.12, 8.59], [-4.77, 2.26, 10.21], [-6.36, 3.38, 10.18], [-6.36, 0.0, 11.77], [-4.77, 1.12, 11.77], [-4.77, 2.25, 13.36], [-6.36, 3.37, 13.36], [-3.18, 0.0, 14.95], [-4.77, 1.12, 14.95], [-4.77, 2.25, 16.54], [-6.36, -5.62, 16.54], [-6.36, 0.0, 18.13], [-4.77, 1.12, 18.13], [-4.78, 2.25, 19.73], [-6.36, 3.39, 19.74], [-6.34, -0.03, 21.27], [-4.77, 1.12, 21.32], [-4.73, 2.24, 22.94], [-6.36, 3.37, 22.92], [-6.1, -0.08, 24.37], [-4.46, 0.99, 24.41], [-1.59, -2.03, 7.22], [-6.36, 3.36, 7.0], [-3.18, -4.48, 8.55], [-1.59, -3.38, 8.59], [-1.59, -2.24, 10.21], [-3.18, -1.11, 10.18], [-3.18, -4.5, 11.77], [-1.59, -3.37, 11.77], [-1.59, -2.25, 13.36], [-3.18, -1.12, 13.36], [-6.36, 0.0, 14.95], [-1.59, -3.37, 14.95], [-1.59, -2.25, 16.54], [-6.36, 3.37, 16.54], [-3.18, -4.5, 18.13], [-1.59, -3.37, 18.13], [-1.58, -2.24, 19.72], [-3.17, -1.12, 19.71], [-3.16, -4.49, 21.26], [-1.55, -3.4, 21.29], [-1.5, -2.34, 22.92], [-3.14, -1.29, 22.75], [-3.01, -4.51, 24.53], [-1.42, -3.3, 24.67], [-4.77, -6.53, 7.22], [-3.18, -5.63, 7.0], [-3.18, 0.02, 8.55], [-1.59, 1.12, 8.59], [-4.77, -6.74, 10.21], [-6.36, -5.61, 10.18], [-3.18, 0.0, 11.77], [-4.77, -7.87, 11.77], [-4.77, -6.74, 13.36], [-6.36, -5.62, 13.36], [0.0, 0.0, 14.95], [-1.59, 1.12, 14.95], [-4.77, -6.74, 16.54], [-3.18, -5.62, 16.54], [-3.18, 0.0, 18.13], [-4.77, -7.87, 18.13], [-4.77, -6.75, 19.74], [-6.37, -5.63, 19.71], [-3.16, 0.01, 21.3], [-4.77, -7.83, 21.4], [-4.77, -6.6, 22.98], [-6.39, -5.54, 22.84], [-3.1, -0.41, 24.43], [-4.78, -7.28, 24.79], [-7.95, -2.03, 7.22], [-6.36, -1.13, 7.0], [-3.18, -8.98, 8.55], [-7.95, -3.38, 8.59], [-7.95, -2.24, 10.21], [-3.18, -5.61, 10.18], [0.0, 0.0, 11.77], [-7.95, -3.37, 11.77], [-7.95, -2.25, 13.36], [-3.18, -5.62, 13.36], [-6.36, -4.5, 14.95], [-7.95, -3.37, 14.95], [-7.95, -2.25, 16.54], [-6.36, -1.12, 16.54], [0.0, 0.0, 18.13], [-7.95, -3.37, 18.13], [-7.96, -2.25, 19.73], [-3.18, -5.63, 19.7], [-3.18, -8.98, 21.34], [-7.97, -3.35, 21.34], [-8.0, -2.26, 22.99], [-3.14, -5.54, 22.85], [-0.35, -0.01, 24.53], [-8.27, -3.36, 24.63], [-5.05, 0.69, 36.25], [-2.66, -0.06, 35.32], [-3.46, 1.43, 33.32], [-4.25, -0.81, 32.33], [-2.66, -0.06, 30.38], [-5.06, 0.69, 29.38], [-5.77, 2.24, 27.37], [-6.85, 0.02, 26.74], [-6.64, -3.81, 36.25], [-4.25, -4.56, 35.32], [-5.05, -3.06, 33.32], [-5.84, -5.31, 32.33], [-4.26, -4.55, 30.41], [-6.62, -3.82, 29.46], [-7.42, -2.29, 27.52], [-8.06, -4.5, 26.56], [-8.23, -0.81, 36.25], [-5.84, -1.56, 35.32], [-6.64, -0.06, 33.32], [-7.43, -2.31, 32.33], [-5.84, -1.55, 30.39], [-1.9, -5.31, 29.45], [-2.9, -3.9, 27.43], [-3.41, -6.31, 26.39], [-3.46, -2.31, 36.25], [-7.43, 1.44, 35.32], [-1.87, -1.56, 33.32], [-2.66, -3.81, 32.33], [-7.45, 1.44, 30.36], [-3.49, -2.29, 29.38], [-4.21, -0.73, 27.34], [-5.12, -2.97, 26.33], [-6.64, 3.68, 36.25], [-4.25, 2.93, 35.32], [-8.23, -4.56, 33.32], [-5.84, 2.19, 32.33], [-4.22, 2.91, 30.37], [-6.61, 3.66, 29.4], [-1.12, 0.54, 27.46], [-1.85, -1.72, 26.38], [-5.05, -6.81, 36.25], [-9.02, -3.06, 35.32], [-3.46, -6.06, 33.32], [-1.07, 0.69, 32.33], [-9.01, -3.09, 30.4], [-5.0, -6.83, 29.42], [-5.73, -5.28, 27.47], [-3.24, 1.61, 26.2]], "largest_force_eV_per_A": 0.067}, "notes_on_the_results": {"warnings": ["Alone, the slab of NbAs has rearranged, moving an atom of Nb by 2.1 Å. Its bare levels are that slab's, and the work is measured against it.", "The new slab is one more start, and not a search of the face's reconstructions, and the second joined cell is one more placing. A lower joined cell would have a higher work, and could have another line-up and dipole. The comparison with measurements had each search's own bare slabs and joined cell, so it doesn't test a work that is found this way."]}, "run_times": ["structure search with the learned potential PET-MAD and D3 (168 atoms): 387 s on 16 vCPUs (AMD EPYC).", "r²SCAN+rVV10 potentials and edges of a bulk crystal in our DFT code (2 atoms): 6 s on 16 vCPUs (AMD EPYC).", "HSE06 band edges of a bulk crystal in our DFT code (2 atoms): 4 s on 16 vCPUs (AMD EPYC).", "r²SCAN+rVV10 relaxation of a slab in our DFT code, 3 runs (48 to 168 atoms): 58 to 433 s each on 16 vCPUs (AMD EPYC).", "r²SCAN+rVV10 single point of a slab in our DFT code, 3 runs (48 to 168 atoms): 51 to 333 s each on 16 vCPUs (AMD EPYC, Intel Xeon).", "r²SCAN+rVV10 single point of a slab in our DFT code, 2 runs (168 atoms): 167 to 452 s each on 32 vCPUs (AMD EPYC, Intel Xeon).", "r²SCAN+rVV10 single point of a slab in our DFT code (120 atoms): 82 s on 16 vCPUs (AMD EPYC).", "r²SCAN+rVV10 single point of a slab in our DFT code, 2 runs (48 atoms): 87 to 196 s each on 8 vCPUs (AMD EPYC, Intel Xeon).", "potentials and band edges of a bulk crystal in our DFT code, in r²SCAN+rVV10 (2 atoms): 6 s on 16 vCPUs (Intel Xeon).", "r²SCAN+rVV10 relaxation of a slab in our DFT code (48 atoms): 214 s on 8 vCPUs (Intel Xeon).", "search of a film's placings with the learned potential PET-MAD and D3 (168 atoms): 56 s on 16 vCPUs (Intel Xeon).", "r²SCAN+rVV10 relaxation of a slab in our DFT code (168 atoms): 230 s on 16 vCPUs (AMD EPYC).", "HSE06 band edges of GaN, at listed points and over the zone, in our DFT code (2 atoms): 10 s on 16 vCPUs (Intel Xeon)."]}